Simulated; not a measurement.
{"material": "Pca2₁ HfO₂(110) on P2₁/c La₂SiO₅(10-1)", "family": "junctions of semiconductors and insulators", "design": {"substrate": "La2SiO5", "film": "HfO2 Pca2_1", "fit": 1}, "method": "One abrupt interface between two stoichiometric slabs in vacuum, at 0 K, with the film strained to the substrate. Indices are on the axes of each space group's standard setting. Each crystal was relaxed beforehand in r²SCAN+rVV10 in VASP. The learned potential PET-MAD ranked its faces and endings, and with D3 chose the arrangement, and but for magnetic metals and some other magnets set the film's thinning and inner displacements and each slab's far face, which DFT holds as they are. r²SCAN+rVV10 in our DFT code (PAW, 480 eV, dipole correction) relaxed up to 6 Å on each side of the interface, and the same atoms of each slab alone, for up to three pairs of endings. The values are those of the pair with the highest work of separation less the cost of its two cuts, which is the potential's less what the bare slabs gain in DFT. Band edges are those of the unstrained bulk crystals in HSE06, plus any spin–orbit shift from r²SCAN in VASP, lined up by the atoms' potentials in each slab's middle, and followed to the interface along any field there.", "check_against_measurements": {"summary": "The valence offsets were compared with published measurements on 103 pairs, whatever face was measured, and the conduction offsets on 40, many of them derived from measured gaps. They were 0.91 and 0.93 eV off (root mean square). Half of the valence offsets were within 0.38 eV, but 19 missed by over 1 eV, and the worst by 3.9 eV. Sorted afterwards, those with a face that is said to be made neutral by a partly filled plane, or with a warning of a field, did no better than predicting no change, and those with a gap of over 6 eV were about 1.2 eV off. The work and the dipole are unchecked. About a fifth of the library was added after this comparison: most of its magnets, ordered alloys and semimetals, every crystal of over 24 atoms, and those with Pr, Nd or a noble gas.", "properties": {"valence offset": {"bar": "missed, with a mean error in a change of 0.92 eV, against a bar of 0.35 and 1.76 for predicting no change", "least_change_taken_as_resolved": "0.95 eV"}, "conduction offset": {"bar": "missed, with a mean error in a change of 0.70 eV, against a bar of 0.35 and 1.42 for predicting no change", "least_change_taken_as_resolved": "0.95 eV"}}}, "warnings": ["Only those faces of La₂SiO₅ that have small cells were tried, so it may have one of lower energy.", "Nothing tests how far the two crystals would react in time, or whether this interface could be grown. Other faces, endings or oxygen contents can give very different values."], "caution": "Some of these results are doubtful; see the notes after them.", "substrate": {"formula": "La2SiO5", "space_group": "P2_1/c", "lattice_lengths_A": [9.279, 7.502, 7.012], "face": "(10-1)", "cells_in_the_ending": 1, "outer_planes_before_relaxing": "O₂, O₃ at 0.4 Å, La₂Si at 1.0 Å, La₂Si at 1.3 Å", "on_the_relaxed_bare_face": "each element's outermost atom lies at a depth of 0.0 Å for O, 0.9 Å for La and 1.0 Å for Si", "hse06_gap_eV": 6.24, "r2scan_rvv10_gap_without_spin_orbit_coupling_eV": 5.07, "spin_orbit_coupling_included": true, "bare_ionisation_energy_eV": 6.96, "bare_electron_affinity_eV": 0.72}, "film": {"formula": "HfO2", "space_group": "Pca2_1", "lattice_lengths_A": [5.223, 5.015, 5.037], "face": "(110)", "cells_in_the_ending": 1, "outer_planes_before_relaxing": "HfO₃, Hf at 0.4 Å, O at 0.9 Å, O at 1.3 Å", "on_the_relaxed_bare_face": "each element's outermost atom lies at a depth of 0.0 Å for O and 0.4 Å for Hf", "note": "The lattice lengths are the unstrained crystal's, and the bare levels the strained film's.", "hse06_gap_eV": 6.04, "r2scan_rvv10_gap_without_spin_orbit_coupling_eV": 4.95, "spin_orbit_coupling_included": true, "bare_ionisation_energy_eV": 6.93, "bare_electron_affinity_eV": 0.89}, "fit": "2 cells of HfO₂(110) on 1 of La₂SiO₅(10-1), with [1-10] along [010], in 72.6 Å² and 216 atoms; the film is strained by +3.6% and −3.9% in the plane and +0.2% along its normal", "values": {"valence_offset_eV": -0.02, "conduction_offset_eV": -0.22, "work_of_separation_J_per_m2": 1.95, "shortest_distance_across_A": 2.02, "interface_dipole_eV": -0.05, "alignment": "between types I and II, as the two valence edges are nearly level"}, "standard_errors": {}, "definitions": {"valence_offset_eV": "The film's valence edge less the substrate's.", "conduction_offset_eV": "The film's conduction edge less the substrate's.", "work_of_separation_J_per_m2": "The energy to part the interface into two relaxed slabs, with the film still strained.", "shortest_distance_across_A": "The shortest distance between an atom of the substrate and one of the film.", "interface_dipole_eV": "How far joining raises the film's levels against the substrate's, from where a common vacuum level puts them."}, "search": ["the learned potential PET-MAD, with D3's dispersion, relaxed 64 placings of 2 pairs of endings, and has a work of separation of 2.05 J/m² for this one", "La₂SiO₅ ends, before relaxing and in one cell of its face, in O₂, O₃ at 0.4 Å, La₂Si at 1.0 Å, La₂Si at 1.3 Å", "HfO₂ ends, before relaxing and in one cell of its face, in HfO₃, Hf at 0.4 Å, O at 0.9 Å, O at 1.3 Å"], "other_endings": ["in the same DFT with HfO₂ ending in O, Hf₂O at 0.6 Å, O₂ at 0.9 Å, HfO₃ at 2.4 Å, which ranks 0.47 J/m² behind: valence offset −0.39 eV, conduction offset −0.59 eV, dipole −0.15 eV and work of separation 1.66 J/m², with a bare ionisation energy of 7.19 eV for HfO₂ and Hf–O nearest across (its joined cell's furthest atom, of O, moved 1.34 Å; less sure, for a rearranged joined cell and the start of a reaction or of mixing)"], "bonding": "shortest distance across 2.02 Å (Hf–O, the film's atom first); contacts within 1.17 times their covalent radii and 0.7 Å of both atoms' shortest: Hf–O 5.5 per nm² at 2.02–2.15 Å, O–La 8.3 per nm² at 2.26–3.05 Å", "structure": {"cell_A": [[7.502, 0.0, 0.0], [0.0, 9.682, 0.0], [0.0, 0.0, 50.4]], "symbols": "O O O O O La La Si Si La La O O O O O O O O O O La La Si Si La La O O O O O O O O O O La La Si Si La La O O O O O O O O O O La La Si Si La La O O O O O O O O O O La La Si Si La La O O O O O O O O O O La La Si Si La La O O O O O O O O Hf Hf O O Hf Hf O O O O O O Hf Hf O O Hf Hf O O O O O O Hf Hf O O Hf Hf O O O O O O Hf Hf O O Hf Hf O O O O O O Hf Hf O O Hf Hf O O O O O O Hf Hf O O Hf Hf O O O O O O Hf Hf O O Hf Hf O O O O O O Hf Hf O O Hf Hf O O O O O O Hf Hf O O Hf Hf O O O O O O Hf Hf O O Hf Hf O O O", "substrate_atoms": 96, "positions_from_the_learned_potential_A": [[0.63, 5.78, 7.02], [3.93, 2.33, 7.3], [2.77, 9.48, 7.45], [5.67, 4.46, 7.58], [6.58, 9.47, 7.68], [2.7, 4.43, 7.87], [0.91, 8.07, 7.95], [6.99, 5.23, 8.07], [3.11, 1.22, 8.16], [4.74, 8.19, 8.36], [6.19, 2.09, 8.34], [2.89, 6.65, 8.65], [1.83, 2.0, 8.76], [6.57, 6.59, 8.92], [0.35, 4.16, 8.97], [4.26, 0.77, 9.28], [3.22, 4.27, 10.15], [7.19, 0.87, 10.45], [0.99, 8.15, 10.44], [5.61, 2.99, 10.61], [4.7, 7.98, 10.7], [1.1, 2.95, 10.96], [2.81, 6.58, 11.09], [4.33, 3.73, 11.24], [0.56, 9.49, 11.31], [6.57, 6.62, 11.45], [4.9, 0.58, 11.58], [0.97, 5.25, 11.86], [1.84, 0.55, 11.94], [4.74, 5.08, 12.07], [3.47, 2.67, 12.14], [6.97, 8.92, 12.4], [0.53, 2.81, 13.34], [4.03, 9.06, 13.6], [2.76, 6.65, 13.66], [5.65, 1.49, 13.8], [6.55, 6.49, 13.88], [2.6, 1.5, 14.17], [0.94, 5.1, 14.28], [6.92, 2.26, 14.42], [3.17, 8.0, 14.5], [4.69, 5.16, 14.64], [6.35, 8.77, 14.75], [2.8, 3.77, 15.04], [1.89, 8.77, 15.12], [6.51, 3.61, 15.25], [0.28, 1.21, 15.32], [4.28, 7.45, 15.58], [3.22, 1.35, 16.52], [7.22, 7.59, 16.78], [0.99, 5.19, 16.85], [5.61, 0.03, 16.98], [4.7, 5.03, 17.07], [1.15, 0.03, 17.35], [2.82, 3.64, 17.47], [4.34, 0.79, 17.6], [0.58, 6.54, 17.69], [6.57, 3.7, 17.82], [4.91, 7.3, 17.93], [0.95, 2.31, 18.22], [1.86, 7.31, 18.3], [4.74, 2.14, 18.44], [3.47, 9.42, 18.51], [6.97, 5.98, 18.77], [0.53, 9.56, 19.7], [4.08, 6.09, 20.03], [2.86, 3.68, 19.98], [5.62, 8.35, 20.16], [6.54, 3.54, 20.23], [2.58, 8.23, 20.59], [0.99, 2.14, 20.64], [6.9, 9.08, 20.81], [3.16, 5.02, 20.88], [4.68, 2.16, 20.94], [6.41, 5.75, 21.1], [2.9, 0.78, 21.43], [1.8, 5.74, 21.33], [6.58, 0.78, 21.63], [0.26, 8.0, 21.67], [4.24, 4.44, 22.01], [2.95, 7.95, 22.98], [7.14, 4.57, 23.34], [1.6, 2.69, 22.86], [5.51, 6.97, 23.03], [4.42, 2.63, 25.05], [0.82, 6.94, 23.76], [2.72, 0.99, 24.3], [4.42, 7.97, 23.66], [1.01, 3.84, 23.84], [6.5, 1.0, 24.79], [4.54, 4.97, 24.43], [0.91, 9.23, 25.0], [2.11, 4.96, 24.19], [4.79, 9.53, 23.82], [4.21, 7.34, 25.16], [0.72, 2.84, 25.15], [3.94, 4.42, 43.38], [6.77, 2.45, 43.37], [4.02, 1.93, 43.14], [2.32, 5.56, 42.93], [5.73, 5.67, 42.92], [0.34, 4.9, 42.78], [1.86, 2.54, 42.11], [3.93, 3.19, 41.59], [7.49, 3.17, 41.61], [5.65, 4.38, 41.29], [2.74, 4.92, 41.15], [5.72, 1.95, 41.16], [0.33, 4.39, 39.81], [3.27, 2.53, 39.75], [0.44, 1.97, 39.64], [6.07, 5.57, 39.48], [2.14, 5.63, 39.34], [4.2, 4.97, 38.87], [5.75, 2.55, 38.46], [0.27, 3.19, 37.93], [3.9, 3.17, 37.82], [1.99, 4.38, 37.68], [6.69, 4.96, 37.58], [2.14, 1.97, 37.55], [4.22, 4.4, 36.15], [7.17, 2.53, 36.11], [4.36, 1.96, 36.01], [2.45, 5.59, 35.88], [6.07, 5.61, 35.76], [0.6, 4.97, 35.24], [2.15, 2.55, 34.83], [4.17, 3.19, 34.31], [0.3, 3.17, 34.19], [5.9, 4.38, 34.06], [3.09, 4.96, 33.96], [6.04, 1.97, 33.92], [0.62, 4.4, 32.52], [3.57, 2.53, 32.49], [0.76, 1.96, 32.39], [6.35, 5.59, 32.25], [2.48, 5.61, 32.13], [4.51, 4.97, 31.65], [6.06, 2.56, 31.23], [0.62, 3.2, 30.73], [4.21, 3.18, 30.6], [2.32, 4.39, 30.44], [7.0, 4.96, 30.33], [2.43, 1.98, 30.3], [4.55, 4.42, 28.96], [7.46, 2.5, 28.96], [4.65, 1.96, 28.83], [2.85, 5.59, 28.5], [6.42, 5.64, 28.56], [0.95, 5.0, 28.04], [2.47, 2.61, 27.52], [4.52, 3.17, 27.12], [0.52, 3.25, 27.16], [6.23, 4.43, 26.94], [3.58, 4.92, 26.66], [6.32, 1.96, 26.82], [3.94, 9.26, 43.38], [6.77, 7.29, 43.37], [4.02, 6.77, 43.14], [2.32, 0.72, 42.93], [5.73, 0.83, 42.92], [0.34, 0.06, 42.78], [1.86, 7.38, 42.11], [3.93, 8.03, 41.59], [7.49, 8.01, 41.61], [5.65, 9.22, 41.29], [2.74, 0.08, 41.15], [5.72, 6.79, 41.16], [0.33, 9.23, 39.81], [3.27, 7.37, 39.75], [0.44, 6.81, 39.64], [6.07, 0.73, 39.48], [2.14, 0.79, 39.34], [4.2, 0.13, 38.87], [5.75, 7.4, 38.46], [0.27, 8.03, 37.93], [3.9, 8.01, 37.82], [1.99, 9.22, 37.68], [6.69, 0.12, 37.58], [2.14, 6.81, 37.55], [4.22, 9.24, 36.15], [7.17, 7.37, 36.11], [4.36, 6.81, 36.01], [2.45, 0.75, 35.88], [6.07, 0.77, 35.76], [0.6, 0.13, 35.24], [2.15, 7.4, 34.83], [4.17, 8.03, 34.31], [0.3, 8.01, 34.19], [5.9, 9.22, 34.06], [3.09, 0.12, 33.96], [6.04, 6.81, 33.92], [0.62, 9.24, 32.52], [3.57, 7.37, 32.49], [0.76, 6.81, 32.39], [6.35, 0.75, 32.25], [2.48, 0.77, 32.13], [4.5, 0.11, 31.61], [6.04, 7.35, 31.12], [0.58, 8.02, 30.66], [4.19, 8.02, 30.56], [2.26, 9.23, 30.42], [6.96, 0.07, 30.33], [2.48, 6.81, 30.22], [4.43, 9.25, 28.88], [7.46, 7.43, 28.76], [4.72, 6.84, 28.57], [2.72, 0.82, 28.6], [6.33, 0.71, 28.53], [0.87, 0.28, 27.96], [2.42, 7.39, 27.43], [4.29, 8.18, 27.0], [0.62, 8.17, 26.87], [6.16, 9.07, 26.85], [3.37, 0.22, 26.6], [7.35, 6.75, 25.8]], "relaxed_positions_A": [[0.63, 5.78, 7.02], [3.93, 2.33, 7.3], [2.77, 9.48, 7.45], [5.67, 4.46, 7.58], [6.58, 9.47, 7.68], [2.7, 4.43, 7.87], [0.91, 8.07, 7.95], [6.99, 5.23, 8.07], [3.11, 1.22, 8.16], [4.74, 8.19, 8.36], [6.19, 2.09, 8.34], [2.89, 6.65, 8.65], [1.83, 2.0, 8.76], [6.57, 6.59, 8.92], [0.35, 4.16, 8.97], [4.26, 0.77, 9.28], [3.22, 4.27, 10.15], [7.19, 0.87, 10.45], [0.99, 8.15, 10.44], [5.61, 2.99, 10.61], [4.7, 7.98, 10.7], [1.1, 2.95, 10.96], [2.81, 6.58, 11.09], [4.33, 3.73, 11.24], [0.56, 9.49, 11.31], [6.57, 6.62, 11.45], [4.9, 0.58, 11.58], [0.97, 5.25, 11.86], [1.84, 0.55, 11.94], [4.74, 5.08, 12.07], [3.47, 2.67, 12.14], [6.97, 8.92, 12.4], [0.53, 2.81, 13.34], [4.03, 9.06, 13.6], [2.76, 6.65, 13.66], [5.65, 1.49, 13.8], [6.55, 6.49, 13.88], [2.6, 1.5, 14.17], [0.94, 5.1, 14.28], [6.92, 2.26, 14.42], [3.17, 8.0, 14.5], [4.69, 5.16, 14.64], [6.35, 8.77, 14.75], [2.8, 3.77, 15.04], [1.89, 8.77, 15.12], [6.51, 3.61, 15.25], [0.28, 1.21, 15.32], [4.28, 7.45, 15.58], [3.22, 1.35, 16.52], [7.22, 7.59, 16.78], [0.99, 5.19, 16.85], [5.61, 0.03, 16.98], [4.7, 5.03, 17.07], [1.15, 0.03, 17.35], [2.82, 3.64, 17.47], [4.34, 0.79, 17.6], [0.58, 6.54, 17.69], [6.57, 3.7, 17.82], [4.91, 7.3, 17.93], [0.95, 2.31, 18.22], [1.86, 7.31, 18.3], [4.74, 2.14, 18.44], [3.47, 9.42, 18.51], [6.97, 5.98, 18.77], [0.53, 9.56, 19.7], [4.07, 6.1, 20.05], [2.85, 3.68, 19.99], [5.61, 8.36, 20.18], [6.54, 3.54, 20.24], [2.58, 8.23, 20.59], [0.99, 2.14, 20.63], [6.9, 9.08, 20.82], [3.15, 5.02, 20.9], [4.68, 2.15, 20.91], [6.39, 5.76, 21.09], [2.91, 0.78, 21.47], [1.79, 5.74, 21.36], [6.59, 0.78, 21.66], [0.26, 7.99, 21.68], [4.24, 4.42, 22.02], [2.96, 7.96, 23.0], [7.14, 4.57, 23.38], [1.58, 2.68, 22.87], [5.52, 6.95, 23.05], [4.44, 2.62, 25.04], [0.84, 6.93, 23.76], [2.72, 0.97, 24.23], [4.43, 7.96, 23.67], [1.02, 3.83, 23.86], [6.52, 1.01, 24.78], [4.58, 4.96, 24.42], [0.92, 9.21, 25.0], [2.13, 4.95, 24.2], [4.82, 9.52, 23.84], [4.21, 7.33, 25.18], [0.75, 2.83, 25.17], [3.94, 4.41, 43.38], [6.77, 2.44, 43.37], [4.02, 1.92, 43.14], [2.32, 5.55, 42.93], [5.73, 5.66, 42.92], [0.34, 4.89, 42.78], [1.86, 2.53, 42.11], [3.93, 3.18, 41.59], [7.49, 3.16, 41.61], [5.65, 4.37, 41.29], [2.74, 4.91, 41.15], [5.72, 1.94, 41.16], [0.33, 4.38, 39.81], [3.27, 2.52, 39.75], [0.44, 1.96, 39.64], [6.08, 5.57, 39.48], [2.14, 5.62, 39.34], [4.2, 4.96, 38.87], [5.75, 2.55, 38.46], [0.27, 3.18, 37.93], [3.9, 3.16, 37.82], [1.99, 4.37, 37.68], [6.69, 4.95, 37.58], [2.14, 1.96, 37.55], [4.22, 4.39, 36.15], [7.17, 2.52, 36.11], [4.36, 1.96, 36.01], [2.45, 5.58, 35.88], [6.07, 5.6, 35.76], [0.61, 4.96, 35.24], [2.15, 2.55, 34.83], [4.17, 3.18, 34.31], [0.3, 3.16, 34.19], [5.9, 4.37, 34.06], [3.09, 4.95, 33.96], [6.04, 1.96, 33.92], [0.62, 4.39, 32.52], [3.57, 2.52, 32.49], [0.76, 1.96, 32.39], [6.35, 5.58, 32.25], [2.48, 5.6, 32.13], [4.52, 4.98, 31.64], [6.06, 2.57, 31.26], [0.62, 3.19, 30.73], [4.22, 3.17, 30.59], [2.32, 4.38, 30.45], [7.02, 4.98, 30.33], [2.43, 1.97, 30.3], [4.57, 4.41, 28.97], [7.45, 2.5, 28.97], [4.66, 1.95, 28.84], [2.86, 5.58, 28.48], [6.43, 5.64, 28.55], [0.96, 4.99, 28.04], [2.48, 2.63, 27.56], [4.52, 3.14, 27.11], [0.52, 3.24, 27.18], [6.23, 4.41, 26.94], [3.6, 4.91, 26.66], [6.33, 1.94, 26.83], [3.94, 9.25, 43.38], [6.77, 7.28, 43.37], [4.02, 6.76, 43.14], [2.32, 0.71, 42.93], [5.73, 0.82, 42.92], [0.34, 0.05, 42.78], [1.86, 7.37, 42.11], [3.93, 8.03, 41.59], [7.49, 8.0, 41.61], [5.65, 9.21, 41.29], [2.74, 0.07, 41.15], [5.72, 6.78, 41.16], [0.33, 9.23, 39.81], [3.27, 7.36, 39.75], [0.44, 6.8, 39.64], [6.08, 0.72, 39.48], [2.14, 0.78, 39.34], [4.2, 0.12, 38.87], [5.75, 7.39, 38.46], [0.27, 8.02, 37.93], [3.9, 8.0, 37.82], [1.99, 9.21, 37.68], [6.69, 0.11, 37.58], [2.14, 6.8, 37.55], [4.22, 9.23, 36.15], [7.17, 7.36, 36.11], [4.36, 6.8, 36.01], [2.45, 0.74, 35.88], [6.07, 0.76, 35.76], [0.61, 0.12, 35.24], [2.15, 7.39, 34.83], [4.17, 8.02, 34.31], [0.3, 8.0, 34.19], [5.9, 9.21, 34.06], [3.09, 0.11, 33.96], [6.04, 6.8, 33.92], [0.62, 9.23, 32.52], [3.57, 7.36, 32.49], [0.76, 6.8, 32.39], [6.35, 0.74, 32.25], [2.48, 0.76, 32.13], [4.5, 0.11, 31.61], [6.05, 7.36, 31.15], [0.58, 8.0, 30.65], [4.2, 8.0, 30.55], [2.26, 9.22, 30.43], [6.98, 0.08, 30.34], [2.49, 6.8, 30.22], [4.43, 9.25, 28.9], [7.46, 7.44, 28.76], [4.73, 6.84, 28.57], [2.73, 0.81, 28.6], [6.33, 0.7, 28.53], [0.88, 0.29, 27.96], [2.43, 7.39, 27.46], [4.29, 8.18, 27.0], [0.63, 8.17, 26.87], [6.17, 9.06, 26.86], [3.39, 0.24, 26.62], [7.36, 6.73, 25.84]], "largest_force_eV_per_A": 0.072}, "notes_on_the_results": {"warnings": ["The joined cell has rearranged, moving an atom of O in La₂SiO₅ by 1.7 Å and an atom of O in HfO₂ by 1.3 Å, and another search could end elsewhere.", "The crystals have begun to react or mix, and the values include that. These atoms have lost at least half of their shortest bonds to their own crystal, and are bonded to the other: 1 O of HfO₂ (from Hf to La)."]}, "run_times": ["structure search with the learned potential PET-MAD and D3 (216 atoms): 1,043 s on 16 vCPUs (AMD EPYC).", "r²SCAN+rVV10 potentials and edges of a bulk crystal in our DFT code, 2 runs (12 to 32 atoms): 10 to 19 s each on 16 vCPUs (Intel Xeon).", "HSE06 band edges of a bulk crystal in our DFT code (32 atoms): 12 s on 60 vCPUs (AMD EPYC).", "HSE06 band edges of a bulk crystal in our DFT code (12 atoms): 11 s on 16 vCPUs (AMD EPYC).", "r²SCAN+rVV10 relaxation of a slab in our DFT code, 5 runs (96 to 216 atoms): 82 to 707 s each on 16 vCPUs (AMD EPYC).", "r²SCAN+rVV10 single point of a slab in our DFT code, 5 runs (96 to 216 atoms): 53 to 771 s each on 16 vCPUs (AMD EPYC, Intel Xeon)."]}